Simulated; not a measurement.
{"formula": "Ba4Ir3NbO12", "space_group": "R-3m", "property": "phonon spectrum", "method": {"name": "harmonic phonons by finite displacements in r²SCAN", "program": "The DFT code for the forces and phonopy 4.13 for the interpolation, with our own scripts for the force constants and sums", "known_error": "In our tests of r²SCAN on insulators without moments, the highest optical frequency at Γ, without any longitudinal shift, was typically 1.3% from the measured one (91 crystals) and the entropy at 298 K 1.2% (62), with nine in ten within about 6 and 4%, but one soft polar mode was 30% too low."}, "notes": ["The force constants are from frozen waves at 4 distinct wavevectors, on a superlattice that is at least 11 Å across.", "The sums over the modes are given whether or not the crystal survives to each temperature, and leave out anharmonicity and thermal expansion.", "An instability between the calculated wavevectors could be missed, as could a weak one to a uniform strain.", "The Debye temperature is that of a Debye spectrum with the same mean frequency, and can lie far from the usual one, which rests on the sound waves.", "The dispersion's lines are in the reciprocal axes of the conventional cell, and run from Γ up to the wave that doubles the primitive cell. A point with * is interpolated, which is least sure for the lowest branches, and can make a real mode imaginary. Without the LO–TO splitting, its longitudinal modes may be too low at ζ = 0, and any interpolated point is less sure.", "Wavevectors q are in the reciprocal axes of the conventional cell.", "The values leave out spin–orbit coupling."], "caution": "Some of these results are doubtful; see the notes after them.", "values": {"has_imaginary_modes": false, "highest_frequency_cm-1": 796, "optical_frequencies_at_gamma_cm-1": [77, 78, 78, 84, 84, 90, 100, 104, 105, 105, 115, 115, 122, 122, 123, 129, 129, 166, 166, 194, 203, 234, 234, 234, 251, 262, 267, 267, 286, 286, 315, 315, 342, 349, 349, 363, 375, 375, 381, 435, 435, 456, 456, 472, 510, 553, 553, 596, 596, 602, 628, 628, 643, 648, 661, 661, 791], "frequencies_at_zone_boundary_cm-1": {"q = (0, 0, 3/2)": [37, 37, 51, 51, 78, 84, 90, 91, 91, 104, 105, 105, 110, 112, 112, 115, 115, 125, 125, 142, 171, 177, 205, 205, 207, 207, 248, 256, 265, 265, 281, 281, 309, 329, 334, 334, 340, 340, 377, 377, 381, 388, 436, 436, 451, 451, 507, 516, 568, 568, 573, 573, 612, 644, 645, 645, 654, 654, 710, 792], "q = (0, 1/2, 1)": [66, 71, 78, 79, 81, 84, 87, 91, 94, 97, 102, 113, 117, 119, 124, 138, 139, 147, 156, 160, 169, 191, 205, 212, 222, 226, 228, 246, 250, 287, 292, 293, 294, 318, 336, 341, 361, 363, 365, 367, 380, 400, 436, 441, 455, 467, 470, 487, 555, 558, 591, 593, 600, 628, 639, 641, 646, 662, 706, 785], "q = (1/2, 0, 1/2)": [68, 70, 75, 76, 80, 84, 93, 94, 96, 97, 100, 106, 122, 124, 126, 130, 130, 133, 174, 174, 185, 188, 191, 204, 214, 219, 237, 245, 247, 275, 287, 304, 316, 330, 334, 336, 339, 361, 373, 375, 394, 404, 437, 452, 455, 457, 472, 484, 566, 568, 574, 582, 595, 635, 644, 653, 654, 664, 703, 785]}, "dispersion_cm-1": {"(ζ, 0, 0)": {"ζ = 0": [0, 0, 0, 77, 78, 78, 84, 84, 90, 100, 104, 105, 105, 115, 115, 122, 122, 123, 129, 129, 166, 166, 194, 203, 234, 234, 234, 251, 262, 267, 267, 286, 286, 315, 315, 342, 349, 349, 363, 375, 375, 381, 435, 435, 456, 456, 472, 510, 553, 553, 596, 596, 602, 628, 628, 643, 648, 661, 661, 791], "ζ = 3/4*": [52, 60, 70, 72, 80, 88, 92, 93, 94, 96, 100, 109, 111, 114, 120, 122, 129, 131, 138, 160, 169, 186, 196, 208, 222, 224, 232, 245, 259, 276, 280, 291, 300, 330, 336, 340, 344, 361, 368, 373, 384, 390, 436, 441, 452, 459, 488, 498, 566, 570, 574, 593, 603, 614, 643, 649, 652, 664, 699, 790], "ζ = 3/2": [66, 71, 78, 79, 81, 84, 87, 91, 94, 97, 102, 113, 117, 119, 124, 138, 139, 147, 156, 160, 169, 191, 205, 212, 222, 226, 228, 246, 250, 287, 292, 293, 294, 318, 336, 341, 361, 363, 365, 367, 380, 400, 436, 441, 455, 467, 470, 487, 555, 558, 591, 593, 600, 628, 639, 641, 646, 662, 706, 785]}, "(ζ, ζ, 0)": {"ζ = 0": [0, 0, 0, 77, 78, 78, 84, 84, 90, 100, 104, 105, 105, 115, 115, 122, 122, 123, 129, 129, 166, 166, 194, 203, 234, 234, 234, 251, 262, 267, 267, 286, 286, 315, 315, 342, 349, 349, 363, 375, 375, 381, 435, 435, 456, 456, 472, 510, 553, 553, 596, 596, 602, 628, 628, 643, 648, 661, 661, 791], "ζ = 1/3*": [67, 71, 77, 79, 82, 85, 90, 94, 97, 98, 105, 115, 117, 122, 130, 131, 143, 154, 162, 169, 173, 187, 195, 200, 220, 221, 243, 245, 264, 266, 291, 299, 309, 323, 331, 345, 356, 361, 367, 373, 391, 398, 439, 446, 458, 463, 464, 479, 560, 572, 588, 594, 597, 604, 622, 653, 665, 668, 708, 784], "ζ = 1/2": [66, 71, 78, 79, 81, 84, 87, 91, 94, 97, 102, 113, 117, 119, 124, 138, 139, 147, 156, 160, 169, 191, 205, 212, 222, 226, 228, 246, 250, 287, 292, 293, 294, 318, 336, 341, 361, 363, 365, 367, 380, 400, 436, 441, 455, 467, 470, 487, 555, 558, 591, 593, 600, 628, 639, 641, 646, 662, 706, 785]}, "(0, 0, ζ)": {"ζ = 0": [0, 0, 0, 77, 78, 78, 84, 84, 90, 100, 104, 105, 105, 115, 115, 122, 122, 123, 129, 129, 166, 166, 194, 203, 234, 234, 234, 251, 262, 267, 267, 286, 286, 315, 315, 342, 349, 349, 363, 375, 375, 381, 435, 435, 456, 456, 472, 510, 553, 553, 596, 596, 602, 628, 628, 643, 648, 661, 661, 791], "ζ = 3/4*": [19, 19, 50, 66, 66, 85, 88, 89, 89, 104, 104, 104, 107, 114, 114, 120, 120, 124, 124, 138, 159, 181, 181, 216, 226, 226, 235, 247, 266, 266, 283, 283, 291, 323, 323, 337, 346, 346, 374, 376, 376, 385, 435, 435, 454, 454, 491, 512, 558, 558, 587, 587, 609, 636, 636, 644, 659, 659, 671, 796], "ζ = 3/2": [37, 37, 51, 51, 78, 84, 90, 91, 91, 104, 105, 105, 110, 112, 112, 115, 115, 125, 125, 142, 171, 177, 205, 205, 207, 207, 248, 256, 265, 265, 281, 281, 309, 329, 334, 334, 340, 340, 377, 377, 381, 388, 436, 436, 451, 451, 507, 516, 568, 568, 573, 573, 612, 644, 645, 645, 654, 654, 710, 792]}}, "density_of_states": {"bin_width_cm-1": 40, "percent_of_modes": [0, 7, 16, 9, 6, 7, 5, 5, 7, 7, 2, 6, 2, 1, 6, 4, 5, 2, 0, 2]}, "mean_frequency_cm-1": 313, "mean_frequency_by_element_cm-1": {"Ba": 98, "Ir": 194, "Nb": 253, "O": 419}, "debye_temperature_of_the_mean_frequency_K": 601, "widest_gap_cm-1": 74, "branch_groups": [{"branches": 42, "range_cm-1": [0, 404], "kinetic_energy_percent": {"O": 45, "Ba": 29, "Ir": 19}}, {"branches": 6, "range_cm-1": [435, 516], "kinetic_energy_percent": {"O": 90}}, {"branches": 11, "range_cm-1": [553, 710], "kinetic_energy_percent": {"O": 96}}, {"branches": 1, "range_cm-1": [784, 796], "kinetic_energy_percent": {"O": 99}}], "zero_point_energy_meV_per_atom": 58.2, "vibrational_free_energy_meV_per_atom": {"50 K": 58, "100 K": 55, "200 K": 43, "298 K": 23, "600 K": -77, "1000 K": -266}, "vibrational_entropy_J_per_K_mol_atoms": {"50 K": 2.2, "100 K": 7.1, "200 K": 16.3, "298 K": 23.6, "600 K": 39.0, "1000 K": 51.2}, "isochoric_heat_capacity_J_per_K_mol_atoms": {"50 K": 4.6, "100 K": 9.9, "200 K": 16.6, "298 K": 20.0, "600 K": 23.4, "1000 K": 24.4}, "isochoric_specific_heat_at_298_K_J_per_g_K": 0.283, "mean_on_site_force_constant_N_per_m": {"Ba": 87, "Ir": 619, "Nb": 415, "O": 195}, "rms_displacement_along_one_axis_at_298_K_Å": {"Ba": 0.084, "Ir": 0.054, "Nb": 0.056, "O": 0.085}, "rms_displacement_along_one_axis_at_0_K_Å": {"Ba": 0.037, "Ir": 0.025, "Nb": 0.03, "O": 0.057}, "rms_displacement_by_axis_at_298_K_Å": {"Ba": {"c": 0.091, "perpendicular to c": 0.08}, "Ir": {"c": 0.052, "perpendicular to c": 0.055}, "Nb": {"c": 0.055, "perpendicular to c": 0.056}, "O": {"c": 0.084, "perpendicular to c": 0.085}}}, "structure": {"cell": {"a": 5.784, "c": 28.605}, "sites": [["Ba", "6c", 0, 0, 0.2143], ["Ba", "6c", 0, 0, 0.3707], ["Ir", "3a", 0, 0, 0], ["Ir", "6c", 0, 0, 0.0877], ["Nb", "3b", 0, 0, 0.5], ["O", "18h", 0.1599, 0.8401, 0.9563], ["O", "18h", 0.1637, 0.8363, 0.5394]], "relaxed_in": "r²SCAN", "starting_structure": "a guess, made by putting other elements into another crystal's structure, and relaxing or resizing it with learned potentials"}, "ground_state": {"method": "r²SCAN", "program": "dft", "energy_above_hull_meV_per_atom": 0, "magnetic_order": "none"}, "notes_on_the_results": {"notes": ["With so small a gap the electrons are smeared by 0.15 eV, as a metal's are, which can put some of them across it.", "The band gap in r²SCAN is too small for Born charges, so the LO–TO splitting is left out near Γ, and the top of each band of modes may be too low. So may the highest frequency, and any gap between the bands may be too wide or not be real.", "The zone's boundary is listed only where a wave doubles the cell. The softest mode there has 36% of its kinetic energy on Ir, 33% on Ba, 18% on O and 13% on Nb, and moves the atoms mostly perpendicular to c.", "The remaining notes are on the crystal's structure and ground state.", "In r²SCAN, a gap as narrow as this crystal's is often half the real one, or less."]}, "run_times": {"this_property": ["r²SCAN single point, 66 runs: from 22 s (20 atoms, 392 k-points) to 4.6 min (40 atoms, 196 k-points) on 16 vCPUs, summing to 2.8 h.", "phonopy, phonon spectrum and thermal properties from given force constants (20 atoms): 3 s on 4 vCPUs (Intel Xeon).", "phonopy, phonon density of states from given force constants (20 atoms): 2 s on 4 vCPUs (Intel Xeon).", "phonopy, phonon dispersion from given force constants (20 atoms): 2 s on 4 vCPUs (Intel Xeon).", "Together these used 45 vCPU-hours."]}}